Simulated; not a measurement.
{"property": "local vibrational modes of a defect", "host": "diamond", "formula": "C", "defect": "an interstitial H paired with an interstitial H", "symbol": "H_i–H_i", "charge": "0", "space_group_of_the_host": "Fd-3m", "series": ["Local modes of an interstitial H paired with another defect, in diamond", "Local modes of H_i–H_i in diamond, by charge", "Local modes of H_i–H_i(0) across hosts"], "method": "Every value is calculated by DFT, and not measured, in the plane-wave PAW program VASP 6.6.1, and is in the meta-GGA r²SCAN unless it's under another method's name. The cell has 96 sites, on the lattice of r²SCAN in our DFT code, with one mean-value k-point, a cutoff of 500 eV and the PAW files C_GW_new and H_GW. Each run began with a rough one in PBEsol. The form and spin that it starts from were the lowest at this charge in HSE06, in a search of many sites, shapes and spins in our DFT code, on an earlier build, in which this charge is stable for some Fermi levels. That leaves out states whose carrier spreads into the host's bands. Such a search misses a lower form in about 4% of cases. r²SCAN relaxed that start, and moved each light atom (H#1 and H#2) by ±0.02 Å along three axes. The other force constants began as the perfect supercell's in r²SCAN, with guessed springs for new bonds. Those that a local mode needs were then calculated, by further moves along it, until at least 95% of it lay along calculated moves. That analysis is by our own code. To compare methods, the screened hybrid HSE06 and the GGAs PBEsol and RPBE were each set to relax the defect in that cell, and to move it there along the highest of those modes, up to three (only the highest of a degenerate set), allowing for a small change in their shape. All keep that one lattice. Each method's own would change its values. There is no dispersion term, spin–orbit coupling, temperature or zero-point expansion of the lattice.", "lab_check": "For modes of H, r²SCAN passed a check against 43 measured lines, mostly stretches, in Si, Ge, III–V and II–VI compounds and oxides. Taking the anharmonic fundamental where one is given, it was 3.3% off on average and 12% at worst, and its changes between defects in one host were 15% off, with the right sign in all 61 that were over 3%. Ten of those stretches have only a harmonic value, which was 5% too high on average. With the same anharmonic shifts, HSE06 was about 4% off (mostly too high), PBEsol 6% (mostly too low) and RPBE 3%. Over both H and heavier atoms, 45 isotope shifts were 4.6% off. Most of the measured lines were read in abstracts, reviews and tables, and no mode in a gap of the host's bands was among them.", "known_error": "In 95 defects in oxides, nitrides and other crystals with wide gaps, a cell of about twice this size changed local modes by 0.5% on average and 2.6% at most, but for one that relaxed otherwise. A 2×2×2 k-mesh changed those of about 120 defects by 0.2% on average and 3% at most. Harder PAW files at 950 eV changed 115 defects' modes by 0.5% on average and 7% at most. Moving every atom changed three defects' by at most 0.2%. A mode near a band's edge can count as local in one cell and not in another, and one can be missed if it's weakly localised, above all in a gap, or if it lies mostly on a displaced neighbour. Under 1,000 cm⁻¹ HSE06's values, which come from its forces, are now and then rough. ", "definitions": "A local mode here lies outside the perfect crystal's phonon bands (over 1% above their top, or in a gap and 2.5% clear of them), and has at least 30% of its kinetic energy on the light atoms and their neighbours. The defect's other atoms may have modes of their own, which are given apart, and only where they were calculated and lie over 2% above the bands. The point group is that of the atoms within about 3 Å of the defect, to 0.05 Å. Modes that it makes degenerate are given as one, at their mean, since the cell's shape and its k-points can split them, and can lower the point group too. Wavenumbers are harmonic unless they're called anharmonic, and are for each element's commonest isotope. Whether a mode shows in infrared absorption or Raman scattering isn't calculated. A light atom's force constants and own wavenumbers are with every other atom held, along its three principal axes, and aren't lines of a spectrum. Its quartiles are those of the wavenumbers among which its kinetic energy along that axis is shared once all atoms move. Inside the host's bands these are rough, since they rest mostly on the perfect crystal's force constants, and are no sharp lines. A small v is a vacancy.", "structure_in_r²SCAN": {"shape": "One H lies between the sites, with 1 C at 1.02 Å. One H lies between the sites, with 1 C at 1.01 Å. Those two atoms are 2.35 Å apart. Of the host's other atoms, these have drawn apart: C–C from 1.54 to 2.36 Å.", "point_group": "C3v", "atoms_Å": {"H#1": "0.000 0.000 0.000", "H#2": "1.352 1.369 1.352", "C#3": "0.765 0.786 0.769", "C#4": "-0.591 -0.582 -0.594"}, "largest_force_left_eV/Å": 0.004}, "electrons_in_r²SCAN": {"net_spin_μB": 0, "least_gap_within_one_spin_at_the_k_point_eV": 5.2, "energies_of_other_net_spins_above_it_unrelaxed_eV": {"2 μB": 5.15}}, "top_of_the_host's_phonon_bands_in_r²SCAN": "1349 cm⁻¹, from the force constants of a perfect cell of 216 sites.", "local_modes": [{"r²SCAN_wavenumber_cm⁻¹": 3824, "degeneracy": 1, "lies": "183% above the host's phonon bands", "motion": "It's shared by H#1 and H#2.", "shares_of_its_kinetic_energy": {"H#1": 0.73, "H#2": 0.22, "C#4": 0.04}, "moves_for_a_longest_of_1": {"H#1": "0.58 0.57 0.58", "H#2": "-0.32 -0.31 -0.31", "C#4": "-0.04 -0.04 -0.04"}, "changes_of_bonds_with_those_moves": {"H#1–C#4": 1.07, "H#1–C#3": -0.97, "H#2–C#3": -0.58}, "direction_of_H#1's_move": "0° from a ⟨111⟩ direction", "isotopes_in_r²SCAN": [{"change": "D in place of H at H#1 and H#2", "wavenumber_cm⁻¹": 2780, "shift_cm⁻¹": -1043.7, "ratio_of_H's_to_D's": 1.375}, {"change": "¹³C in place of ¹²C at C#4", "wavenumber_cm⁻¹": 3818, "shift_cm⁻¹": -5.9}], "by_method_cm⁻¹": {"r²SCAN": 3824, "HSE06": 3884, "PBEsol": 3706, "RPBE": 3765}, "methods'_range_as_%_of_their_mean": 4.7}, {"r²SCAN_wavenumber_cm⁻¹": 3668, "degeneracy": 1, "lies": "172% above the host's phonon bands", "motion": "It's shared by H#1 and H#2.", "shares_of_its_kinetic_energy": {"H#2": 0.72, "H#1": 0.22, "C#3": 0.05}, "moves_for_a_longest_of_1": {"H#1": "0.32 0.31 0.32", "H#2": "0.58 0.58 0.58", "C#3": "-0.04 -0.04 -0.04"}, "changes_of_bonds_with_those_moves": {"H#1–C#4": 0.58, "H#1–C#3": -0.63, "H#2–C#3": 1.08}, "direction_of_H#2's_move": "0° from a ⟨111⟩ direction", "isotopes_in_r²SCAN": [{"change": "D in place of H at H#1 and H#2", "wavenumber_cm⁻¹": 2680, "shift_cm⁻¹": -988.5, "ratio_of_H's_to_D's": 1.369}, {"change": "¹³C in place of ¹²C at C#3", "wavenumber_cm⁻¹": 3661, "shift_cm⁻¹": -7.3}], "by_method_cm⁻¹": {"r²SCAN": 3668, "HSE06": 3715, "PBEsol": 3491, "RPBE": 3562}, "methods'_range_as_%_of_their_mean": 6.2}, {"r²SCAN_wavenumber_cm⁻¹": 1865, "degeneracy": 2, "split_in_this_cell_into_cm⁻¹": [1868, 1863], "lies": "38% above the host's phonon bands", "motion": "H#2 moves across its bond to C#3: a bend, or wag.", "shares_of_its_kinetic_energy": {"H#2": 0.92}, "isotopes_in_r²SCAN": [{"change": "D in place of H at H#1 and H#2", "no_value": "It then mixes with other modes, or no longer counts as local."}], "by_method_cm⁻¹": {"r²SCAN": 1868, "HSE06": 1894, "PBEsol": 1821, "RPBE": 1843}, "methods'_range_as_%_of_their_mean": 4.0}], "light_atoms_in_r²SCAN": [{"atom": "H#1", "neighbours_Å": {"C#4": 1.02, "C#3": 1.34}, "angle_between_them_°": 179, "principal_axes": [{"axis": "-0.58 -0.57 -0.58", "force_constant_eV/Å²": 50.6, "own_wavenumber_cm⁻¹": 3694, "quartiles_cm⁻¹": [3670, 3820, 3820]}, {"axis": "-0.67 -0.07 0.74", "force_constant_eV/Å²": 3.97, "own_wavenumber_cm⁻¹": 1035, "quartiles_cm⁻¹": [810, 1040, 1240]}, {"axis": "0.47 -0.82 0.34", "force_constant_eV/Å²": 3.92, "own_wavenumber_cm⁻¹": 1028, "quartiles_cm⁻¹": [800, 1020, 1210]}], "harmonic_zero_point_energy_saved_by_D_meV": 102}, {"atom": "H#2", "neighbours_Å": {"C#3": 1.012}, "principal_axes": [{"axis": "-0.58 -0.58 -0.58", "force_constant_eV/Å²": 47.9, "own_wavenumber_cm⁻¹": 3594, "quartiles_cm⁻¹": [3670, 3670, 3670]}, {"axis": "-0.81 0.33 0.49", "force_constant_eV/Å²": 12.2, "own_wavenumber_cm⁻¹": 1813, "quartiles_cm⁻¹": [1870, 1870, 1870]}, {"axis": "0.09 -0.75 0.66", "force_constant_eV/Å²": 12.1, "own_wavenumber_cm⁻¹": 1810, "quartiles_cm⁻¹": [1860, 1860, 1860]}], "harmonic_zero_point_energy_saved_by_D_meV": 129}], "bonds_by_method_Å": {"H#1–C#4": {"r²SCAN": 1.02, "HSE06": 1.019, "PBEsol": 1.035, "RPBE": 1.027}, "H#2–C#3": {"r²SCAN": 1.012, "HSE06": 1.013, "PBEsol": 1.032, "RPBE": 1.024}}, "host_crystal": {"primitive_cell_Å": ["0.0000 1.7799 -1.7799", "-1.7799 -1.7799 0.0000", "0.0000 1.7799 1.7799"], "supercell_matrices": {"96 sites": [[2, 4, 4], [0, 4, 1], [-2, 0, 3]]}}, "run_times": ["r²SCAN relaxation, force constants and local modes, in VASP, in the small cell (98 atoms): 2,564 s on 16 vCPUs (AMD EPYC).", "HSE06 relaxation and displacements, in VASP, in the small cell (98 atoms): 1,371 s on 16 vCPUs (AMD EPYC).", "PBEsol relaxation and displacements, in VASP, in the small cell (98 atoms): 319 s on 16 vCPUs (AMD EPYC).", "RPBE relaxation and displacements, in VASP, in the small cell (98 atoms): 203 s on 16 vCPUs (AMD EPYC).", "r²SCAN single point at another spin, in VASP, in the small cell (98 atoms): 106 s on 16 vCPUs (AMD EPYC)."]}